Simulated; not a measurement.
{"formula": "BaV(BF4)F6", "space_group": "Pnma", "property": "band gap", "method": {"name": "HSE06, without phonons or spin–orbit coupling, but for the values that name the coupling", "program": "dft", "known_error": "We have no test on such crystals, and in our tests on other compounds of early transition metals HSE06 was usually wider than the measured gap, mostly an edge of absorption, by 0.4 to 1.0 eV."}, "structure": {"cell": {"a": 10.5, "b": 6.451, "c": 11.909}, "sites": [["Ba", "4c", 0.2372, 0.25, 0.1057], ["V", "4c", 0.4848, 0.25, 0.7953], ["B", "4c", 0.3575, 0.25, 0.4266], ["F", "4c", 0.0839, 0.25, 0.822], ["F", "4c", 0.3241, 0.25, 0.3128], ["F", "4c", 0.3871, 0.25, 0.9193], ["F", "4c", 0.4903, 0.25, 0.4361], ["F", "8d", 0.0804, 0.0528, 0.6408], ["F", "8d", 0.1145, 0.5549, 0.2348], ["F", "8d", 0.1924, 0.5737, 0.9785]], "relaxed_in": "r²SCAN", "starting_structure": "a guess, made by putting other elements into another crystal's structure, and relaxing or resizing it with learned potentials"}, "values": {"band_gap_eV": 4.81, "gap_type": "direct", "valence_top_at": "Γ", "conduction_bottom_at": "Γ", "least_direct_gap_eV": 4.81, "band_gap_with_spin_orbit_eV": 4.8}, "ground_state": {"method": "r²SCAN", "program": "dft", "energy_above_hull_meV_per_atom": 0, "band_gap_eV": 3.3, "magnetic_order": "none"}, "notes_on_the_results": {"notes": ["The gap with spin–orbit coupling is HSE06's, less the 0.01 eV that the coupling takes from the gap in r²SCAN on this structure."]}, "run_times": {"this_property": ["HSE06 single point with band energies (52 atoms, 12 k-points, bands at 6 k-points): 37 s on 32 vCPUs (AMD EPYC).", "r²SCAN+SOC single point with band energies (52 atoms, 12 k-points, with a search for the band edges over many further k-points): 58 s on 16 vCPUs (AMD EPYC).", "Together these used 35 vCPU-minutes.", "Of these, the runs added for a study of the band edges with spin–orbit coupling (methods run: r²SCAN+SOC) used 15 vCPU-minutes.", "A calculation may also rest on runs that weren't added for it."]}}